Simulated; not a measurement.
{"formula": "FeCo5Pt12", "space_group": "Cmmm", "property": "magnetic ground state among collinear orders", "method": {"name": "r²SCAN", "program": "dft", "known_error": "On metals of V to Ni other than oxides and halides in our tests, it told rightly whether a magnet has a net moment or is an antiferromagnet in 82 of 96, made strong magnets' net moments 14% too large on average, and gave moments to 13 of 22 that have no magnetic order. Its competing phases and elements may have used any of our builds. Put on one zero, their energies agreed within 0.13 meV per atom in nine of ten, but about one magnetic run in fifty ended in another state."}, "notes": ["The moments are spins alone, and a site's is that within a sphere whose radius is about 0.4 of its atom's shortest bond.", "A label such as Co1 counts that element's sites, in the structure's order.", "The values with spin–orbit coupling rest on a further run, with no atom moved and the spins started along c. All the others leave it out.", "Moments that are too large can reverse the polarisation's sign, as they do in iron.", "In our tests r²SCAN made most magnetic metals' net moments too large, a few by over half. A weak moment can be several times too large, and even a large one may not be real."], "caution": "Some of these results are doubtful; see the notes after them.", "values": {"magnetic_order": "ferromagnetic", "kind_of_order_is_decided_in_this_method": true, "net_moment_μB_per_formula_unit": 17.45, "magnetisation_T": 0.8, "site_moments_μB": {"Fe": 3.43, "Co1": 2.28, "Co2": 2.25, "Co3": 2.2, "Pt1": 0.29, "Pt2": 0.31, "Pt3": 0.3, "Pt4": 0.3}, "spin_polarisation_at_fermi_level_percent": -38, "with_spin_orbit": {"sizes_of_spin_moments_μB": {"Fe": 3.41, "Co": 2.23, "Pt": 0.29}, "net_spin_moment_μB_per_formula_unit": 17.33}, "without_it_on_the_same_k_points": {"sizes_of_spin_moments_μB": {"Fe": 3.44, "Co": 2.25, "Pt": 0.3}, "net_spin_moment_μB_per_formula_unit": 17.6}, "list_of_orders": [{"order": "parallel spins", "energy_meV_per_magnetic_atom": 0}, {"order": "spins opposed in none of the Co1–Co2 pairs at 2.69 Å, none of the Co3–Fe pairs at 2.73 Å, none of the Co2–Co3 pairs at 2.74 Å and half of the Co2–Fe pairs at 6.02 Å", "energy_meV_per_magnetic_atom": 10.1}, {"order": "spins opposed in none of the Co1–Co2 pairs at 2.69 Å, none of the Co3–Fe pairs at 2.73 Å, none of the Co2–Co3 pairs at 2.74 Å and all of the Co2–Fe pairs at 6.02 Å", "energy_meV_per_magnetic_atom": 18.7}, {"order": "spins opposed in all of the Co1–Co2 pairs at 2.69 Å, none of the Co3–Fe pairs at 2.73 Å, none of the Co2–Co3 pairs at 2.74 Å and all of the Co2–Fe pairs at 6.02 Å", "energy_meV_per_magnetic_atom": 91}, {"order": "Co opposed to Fe (spins opposed in none of the Co1–Co2 pairs at 2.69 Å, all of the Co3–Fe pairs at 2.73 Å, none of the Co2–Co3 pairs at 2.74 Å and all of the Co2–Fe pairs at 6.02 Å)", "energy_meV_per_magnetic_atom": 94}]}, "structure": {"cell": {"a": 11.448, "b": 11.534, "c": 3.844}, "sites": [["Fe", "2a", 0, 0, 0], ["Co", "2c", 0.5, 0, 0.5], ["Co", "4i", 0, 0.3368, 0], ["Co", "4j", 0, 0.1678, 0.5], ["Pt", "4g", 0.3413, 0, 0], ["Pt", "4h", 0.1571, 0, 0.5], ["Pt", "8p", 0.157, 0.1675, 0], ["Pt", "8q", 0.1578, 0.3336, 0.5]], "relaxed_in": "r²SCAN", "starting_structure": "a guess, made by putting other elements into another crystal's structure, and relaxing or resizing it with learned potentials"}, "ground_state": {"method": "r²SCAN", "program": "dft", "energy_above_hull_meV_per_atom": 0}, "notes_on_the_results": {"notes": ["By their coarse meshes of k-points, the list's energies can be several meV off.", "The polarisation is averaged over about 0.1 eV, and is negative since it favours the minority spin.", "This is the lowest state found from 32 collinear starts. The list's distances and energies, per Fe or Co atom, are from rougher runs with fewer k-points, on the structure relaxed from parallel spins. With the two compared states relaxed and with the full k-points, the best other state of short period (spins opposed in none of the Co1–Co2 pairs at 2.69 Å, none of Co3–Fe at 2.73 Å, none of Co2–Co3 at 2.74 Å and all of Co2–Fe at 6.02 Å) lies 18.7 meV per Fe or Co atom higher. An order that turns over less often, as with two layers up and two down, or unevenly, as with one spin in four, lies closer to parallel spins, at +7.8 meV per Fe or Co atom with the full k-points, but isn't counted as the best other state. The list leaves out further states, from +69 up."]}}